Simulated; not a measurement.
{"reaction": "Ti(CH3)2Cp2 + CH3OH → Ti(CH3O)(CH3)2Cp + CpH", "what": "Protolysis in the gas: the CH3O of CH3OH takes the place of Cp on Ti, and that leaves with its H.", "abbreviations": {"CpH": "cyclopentadiene, C5H6", "Cp": "cyclopentadienyl, C5H5"}, "about": "One reaction of two uncharged molecules in the gas. The first is a precursor for atomic layer or chemical vapour deposition, a fragment of one or the product of its earlier exchanges, and the other a co-reactant, etchant, by-product or radical that it may meet. Such reactions run where doses overlap, and are only analogues of those on a surface. The reaction was listed by rule, so the same pair may react faster in another way, and its molecules may never have been made. Each is taken as a monomer, though some, such as BH3 and many of Al's, dimerise. Formulas show which atoms are joined, and no multiple bonds.", "method": {"program": "PySCF 2.15.1, in Gaussian basis sets with density fitting. Elements beyond Kr have scalar-relativistic core potentials, and lighter ones no relativity.", "search": "The learned potential OrbMol-v2 searched each molecule's shapes, conformers and spins. It sought the path from random guesses with the bonds half made, and by drawing the free molecules together, and followed each saddle down on both sides. Isomers of one complex are taken to interconvert freely.", "structures": "The lowest few forms of each molecule and the lowest path's saddles were relaxed in ωB97X-D3(BJ), in def2-TZVP with def2-SVP on C and H. So were that path's intermediates, and the reactants' complex and the deepest one where the potential binds them by over 34 kJ/mol, in one whole spin. That functional also gave the harmonic vibrations (by finite differences), the dipoles, the Mayer bond orders and the Hirshfeld charges, whose free atoms are spherical, spin-restricted Hartree–Fock ones.", "energies": "Single points on those structures in def2-TZVPD, with no counterpoise correction. ωB97M-V is the main method, and each molecule has the spin that is lowest in it. Open shells are unrestricted, and so is a singlet saddle, pair's complex or molecule with a partly filled d shell, where ωB97X-D3(BJ) finds that lower. Those states were tested for stability only in that functional, from which the others start. The d⁰ molecules of Cr, Ru and Os were tested too, unless a doubt says otherwise, but are taken as open shells only where all four functionals prefer that by 8 kJ/mol or more, since exact exchange favours it. Other singlet molecules are restricted and untested. r²SCAN has no exact exchange, and usually puts barriers too low. Spin–orbit coupling is left out, but for the levels of free O, OH and halogen atoms, which are from separate first-order PBE0 runs in our DFT code.", "thermal_terms": "Ideal gases at 1 bar, of rigid rotors with unscaled harmonic vibrations, each in one conformer. The entropy of modes under about 100 cm⁻¹ is damped by Grimme's formula. All the methods share these terms.", "rates": "Transition-state theory from the free reactants over each saddle, with Eckart's tunnelling. That is in series with their meeting, as hard spheres 5 Å across, and with the products' parting, by detailed balance with such a meeting (or for a single product, with its falling apart at kT/h). They're forward rates, in the limit of high pressure, with any complex in a steady state. An error of 10 kJ/mol changes one eightfold at 300 °C. The shared entropies' error can be tenfold too, and isn't in the spread."}, "known_errors": ["Against measurements on small molecules, ωB97M-V missed three of our five marks. Its reaction enthalpies are off by 7 kJ/mol on average (8%) in 27 cases with no transition metal, which passed, and by 20 (24%) in 14 with one, which missed. Its 16 rates of abstraction are off threefold on average, which passed. Its 12 other rates are off twentyfold, and their changes between like cases by 106%, which missed. The worst are its only two of transition metals: Ti(NMe2)4 with NH3 is ten million times too slow, for no known reason, and Fe(CO)4 with H2, which changes spin, 20,000 times too fast. Its 20 activation energies are off by 7 kJ/mol (42%), which missed. In that order CCSD(T), which lacks that Ti case, is off by 6%, 16%, elevenfold, eightfold and 21%. Four more cases have no calculated rate. Nearly all the rates are of silanes and germanes, and none is of Mo, W, Ru, Rh or Ir, nor of an exchange between centres, a silylation, an addition to an oxo or a transfer of O.", "In 47 random cases with a rate, most of them small, a separate search from other random starts gave one over ten times higher in 1 (2%), by 300,000 times, and over ten times lower in 2.", "DFT refines only the potential's lowest saddle for a stage, unless that fails. "], "molecules": {"Ti(CH3)2Cp2": {"spin": "singlet", "reacting_bonds": ["Ti–C 2.36 Å, order 0.42; summed over that group's 5 donor atoms, 1.91"], "dipole_D": 1.65, "symmetry_number": 2}, "CH3OH": {"spin": "singlet", "reacting_bonds": ["H–O 0.96 Å, order 0.98"], "dipole_D": 1.78, "symmetry_number": 1}, "Ti(CH3O)(CH3)2Cp": {"spin": "singlet", "reacting_bonds": ["Ti–O 1.78 Å, order 1.04"], "dipole_D": 1.93, "symmetry_number": 1}, "CpH": {"spin": "singlet", "reacting_bonds": ["H–C 1.11 Å, order 0.92"], "dipole_D": 0.49, "symmetry_number": 2}}, "reaction_enthalpy_at_298_K_kJ_mol": {"ωB97M-V": -5.6, "PW6B95-D3(BJ)": 6.8, "PBE0-D3(BJ)": -5.8, "r²SCAN-D4": -18.3, "range": "25.1 kJ/mol, 275% of their mean size", "signs": "differ"}, "of_which_zero_point_kJ_mol": -11.4, "reaction_entropy_at_298_K_J_mol_K": 44.2, "ωB97M-V_reaction_free_energy_at_1_bar_kJ_mol": {"100 °C": -21.5, "200 °C": -25.1, "300 °C": -28.6, "400 °C": -32.0}, "paths": [{"whole_spin": "singlet", "tries": 176, "path": "The lowest found. A lower one may exist.", "stages": [{"imaginary_mode_cm-1": "1218i", "enthalpy_over_the_free_reactants_at_298_K_kJ_mol": {"ωB97M-V": 80.4, "PW6B95-D3(BJ)": 88.2, "PBE0-D3(BJ)": 70.4, "r²SCAN-D4": 57.7, "range": "30.5 kJ/mol, 41% of their mean size", "signs": "agree"}, "of_which_zero_point_kJ_mol": -13.0, "entropy_at_298_K_J_mol_K": -159.8, "parting": ["Ti–C 2.75 Å, order 0.26; summed over that group's 5 donor atoms, 0.51", "H–O 1.23 Å, order 0.39"], "forming": ["Ti–O 1.96 Å, order 0.60", "H–C 1.39 Å, order 0.50"], "charge_on_the_first_reactants_atoms_e": -0.05, "structure_Å": "Ti 0.00 0.00 0.00; C -0.31 0.95 1.86; H 0.07 1.98 1.72; H 0.26 0.48 2.66; H -1.37 1.02 2.16; C 2.04 0.15 0.46; H 2.66 -0.35 -0.30; H 2.34 -0.22 1.45; H 2.24 1.24 0.41; C -2.14 1.69 -2.81; H -2.22 1.55 -3.89; C -1.30 2.69 -2.17; H -0.89 3.58 -2.65; C -1.51 2.55 -0.75; H -1.08 3.19 0.02; C -2.30 1.42 -0.54; H -2.68 1.08 0.42; C -2.71 0.91 -1.83; H -3.34 0.04 -2.00; C 0.34 -2.21 -0.73; H 1.14 -2.40 -1.44; C -0.99 -1.87 -1.06; H -1.39 -1.72 -2.06; C -1.69 -1.64 0.15; H -2.73 -1.33 0.23; C -0.80 -1.85 1.23; H -1.03 -1.75 2.28; C 0.46 -2.20 0.68; H 1.37 -2.42 1.24; C 1.11 0.30 -2.85; H 1.29 1.11 -3.58; H 2.07 -0.15 -2.58; H 0.48 -0.47 -3.34; O 0.47 0.82 -1.71; H -0.27 1.77 -2.00"}]}], "rates": {"°C": [100, 200, 300, 400], "log10_rate_constant_cm3_per_molecule_and_s": {"ωB97M-V": [-25.6, -23.3, -21.7, -20.5], "PW6B95-D3(BJ)": [-26.7, -24.1, -22.4, -21.1], "PBE0-D3(BJ)": [-24.2, -22.2, -20.8, -19.7], "r²SCAN-D4": [-22.4, -20.8, -19.6, -18.7], "range": [4.3, 3.3, 2.8, 2.4]}, "ωB97M-V_log10_chance_per_collision": [-16.2, -13.9, -12.4, -11.3], "ωB97M-V_limited_at_300_°C_by": "a saddle", "ωB97M-V_tunnelling_factor_at_the_highest_saddle": [3.0, 1.9, 1.5, 1.4]}, "doubts": ["Some of these results are doubtful; see the notes after them."], "notes_on_the_results": {"doubts": ["On the potential the singlet saddle's descent towards the reactants stops in a strained form, about 60 kJ/mol over them. The way between the two wasn't sought, so the barrier may be higher."]}, "run_times": ["search over shapes, conformers and spins, with the learned potential OrbMol-v2 (29 atoms): 190 s on 16 vCPUs (AMD EPYC).", "ωB97X-D3(BJ) relaxations and vibrations, and single points in four functionals, in PySCF, 2 runs (24 to 29 atoms): 2,581 to 4,002 s each on 8 vCPUs (AMD EPYC).", "search over shapes, conformers and spins, with the learned potential OrbMol-v2, 3 runs (6 to 24 atoms): 12 to 134 s each on 4 vCPUs (AMD EPYC).", "ωB97X-D3(BJ) relaxations and vibrations, and single points in four functionals, in PySCF, 2 runs (6 to 11 atoms): 31 to 154 s each on 4 vCPUs (AMD EPYC).", "search for a reaction's path, with the learned potential OrbMol-v2, 2 runs (35 atoms): 2,735 to 2,991 s each on 16 vCPUs (AMD EPYC).", "ωB97X-D3(BJ) saddle search and vibrations, and single points in four functionals, in PySCF (35 atoms): 3,550 s on 16 vCPUs (AMD EPYC)."]}